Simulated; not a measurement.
{"formula": "Ca2YVO6", "space_group": "P2_1/c", "property": "infrared spectrum", "method": {"name": "r²SCAN, from the harmonic vibrations at Γ and the Born charges", "program": "dft", "known_error": "In our tests of r²SCAN on 200 measured infrared and Raman lines of 41 crystals, half of the frequencies were within 1.6% and nine in ten within 7%, soft ones worst, but no intensity was compared with a measurement."}, "notes": ["By symmetry, the optical modes are 12Ag + 12Bg, seen in Raman spectra alone; and 17Au + 16Bu, seen in infrared spectra alone.", "Only a few kinds of bond are examined in naming a mode's motion, so it may also stretch others.", "The lines are at their harmonic, transverse frequencies. Stability away from Γ wasn't calculated. Intensities are areas, averaged over directions and for a mole of the formula as it's written. A relative one has the largest as 100, and is null where symmetry forbids the line. Brackets give the direction of the field that is absorbed. Only the main shares of the kinetic energy are given.", "The remaining notes are on the crystal's structure and ground state.", "In our tests on thirteen oxides of pentavalent V, the gap in r²SCAN was from 13% narrower than the measured one to 30% wider, and more often wider."], "caution": "Some of these results are doubtful; see the notes after them.", "structure": {"cell": {"a": 5.474, "b": 5.692, "c": 9.544, "beta": 124.45}, "sites": [["Ca", "4e", 0.264, 0.0557, 0.7481], ["Y", "2a", 0, 0, 0], ["V", "2d", 0.5, 0, 0.5], ["O", "4e", 0.1702, 0.0392, 0.2732], ["O", "4e", 0.2727, 0.6815, 0.05], ["O", "4e", 0.3837, 0.2238, 0.0601]], "relaxed_in": "r²SCAN", "starting_structure": "a guess, made by putting other elements into a known structure and scaling its cell"}, "values": {"infrared_active_lines": 33, "strongest_line_cm-1": 166, "its_intensity_km_per_mol": 2072, "total_intensity_km_per_mol": 16265, "highest_polar_longitudinal_frequency_cm-1": 718, "lines": [{"frequency_cm-1": 65, "symmetry": "Bu (⊥ b)", "relative_intensity": 45, "raman_active": false, "kinetic_energy": "Ca 45%, O 42%"}, {"frequency_cm-1": 97, "symmetry": "Au (∥ b)", "relative_intensity": 19, "raman_active": false, "kinetic_energy": "Y 35%, V 27%, Ca 20%"}, {"frequency_cm-1": 105, "symmetry": "Au (∥ b)", "relative_intensity": 3, "raman_active": false, "kinetic_energy": "Ca 36%, Y 26%, V 22%"}, {"frequency_cm-1": 111, "symmetry": "Bu (⊥ b)", "relative_intensity": 22, "raman_active": false, "kinetic_energy": "V 40%, Y 38%, O 17%"}, {"frequency_cm-1": 122, "symmetry": "Au (∥ b)", "relative_intensity": 6, "raman_active": false, "kinetic_energy": "Y 34%, V 28%, Ca 28%"}, {"frequency_cm-1": 132, "symmetry": "Au (∥ b)", "relative_intensity": 82, "raman_active": false, "kinetic_energy": "O 65%, Y 24%"}, {"frequency_cm-1": 144, "symmetry": "Bu (⊥ b)", "relative_intensity": 49, "raman_active": false, "kinetic_energy": "Y 40%, O 31%, Ca 27%"}, {"frequency_cm-1": 150, "symmetry": "Ag", "relative_intensity": null, "raman_active": true, "kinetic_energy": "Ca 73%, O 27%"}, {"frequency_cm-1": 153, "symmetry": "Ag", "relative_intensity": null, "raman_active": true, "kinetic_energy": "O 73%, Ca 27%", "motion": "turns VO₆ groups"}, {"frequency_cm-1": 160, "symmetry": "Bg", "relative_intensity": null, "raman_active": true, "kinetic_energy": "O 55%, Ca 45%"}, {"frequency_cm-1": 161, "symmetry": "Au (∥ b)", "relative_intensity": 10, "raman_active": false, "kinetic_energy": "Ca 52%, Y 33%"}, {"frequency_cm-1": 166, "symmetry": "Bu (⊥ b)", "relative_intensity": 100, "raman_active": false, "kinetic_energy": "O 43%, Y 30%"}, {"frequency_cm-1": 179, "symmetry": "Bu (⊥ b)", "relative_intensity": 64, "raman_active": false, "kinetic_energy": "Y 38%, O 25%, Ca 23%"}, {"frequency_cm-1": 194, "symmetry": "Bg", "relative_intensity": null, "raman_active": true, "kinetic_energy": "Ca 70%, O 30%"}, {"frequency_cm-1": 196, "symmetry": "Ag", "relative_intensity": null, "raman_active": true, "kinetic_energy": "Ca 92%"}, {"frequency_cm-1": 196, "symmetry": "Au (∥ b)", "relative_intensity": 8, "raman_active": false, "kinetic_energy": "O 38%, Y 31%, Ca 28%"}, {"frequency_cm-1": 201, "symmetry": "Bu (⊥ b)", "relative_intensity": 10, "raman_active": false, "kinetic_energy": "Ca 47%, O 35%"}, {"frequency_cm-1": 216, "symmetry": "Au (∥ b)", "relative_intensity": 0, "raman_active": false, "kinetic_energy": "O 43%, Ca 29%, Y 17%"}, {"frequency_cm-1": 216, "symmetry": "Bg", "relative_intensity": null, "raman_active": true, "kinetic_energy": "O 54%, Ca 46%"}, {"frequency_cm-1": 222, "symmetry": "Bg", "relative_intensity": null, "raman_active": true, "kinetic_energy": "Ca 50%, O 50%"}, {"frequency_cm-1": 248, "symmetry": "Bg", "relative_intensity": null, "raman_active": true, "kinetic_energy": "Ca 55%, O 45%"}, {"frequency_cm-1": 252, "symmetry": "Ag", "relative_intensity": null, "raman_active": true, "kinetic_energy": "Ca 63%, O 37%"}, {"frequency_cm-1": 254, "symmetry": "Au (∥ b)", "relative_intensity": 17, "raman_active": false, "kinetic_energy": "O 49%, Ca 29%"}, {"frequency_cm-1": 257, "symmetry": "Ag", "relative_intensity": null, "raman_active": true, "kinetic_energy": "O 66%, Ca 34%", "motion": "turns VO₆ groups"}, {"frequency_cm-1": 262, "symmetry": "Bu (⊥ b)", "relative_intensity": 18, "raman_active": false, "kinetic_energy": "O 61%, Ca 24%"}, {"frequency_cm-1": 268, "symmetry": "Au (∥ b)", "relative_intensity": 7, "raman_active": false, "kinetic_energy": "O 86%", "motion": "bends VO₆ groups"}, {"frequency_cm-1": 285, "symmetry": "Au (∥ b)", "relative_intensity": 57, "raman_active": false, "kinetic_energy": "O 69%, V 22%", "motion": "bends VO₆ groups"}, {"frequency_cm-1": 291, "symmetry": "Bu (⊥ b)", "relative_intensity": 25, "raman_active": false, "kinetic_energy": "O 46%, V 27%, Ca 19%"}, {"frequency_cm-1": 296, "symmetry": "Bu (⊥ b)", "relative_intensity": 16, "raman_active": false, "kinetic_energy": "O 71%, Ca 17%", "motion": "bends VO₆ groups"}, {"frequency_cm-1": 305, "symmetry": "Bg", "relative_intensity": null, "raman_active": true, "kinetic_energy": "O 75%, Ca 25%", "motion": "turns VO₆ groups"}, {"frequency_cm-1": 316, "symmetry": "Ag", "relative_intensity": null, "raman_active": true, "kinetic_energy": "O 92%", "motion": "turns VO₆ groups"}, {"frequency_cm-1": 319, "symmetry": "Au (∥ b)", "relative_intensity": 17, "raman_active": false, "kinetic_energy": "O 47%, Ca 22%, V 19%"}, {"frequency_cm-1": 334, "symmetry": "Bu (⊥ b)", "relative_intensity": 35, "raman_active": false, "kinetic_energy": "V 58%, Y 25%"}, {"frequency_cm-1": 350, "symmetry": "Au (∥ b)", "relative_intensity": 13, "raman_active": false, "kinetic_energy": "V 40%, O 35%, Y 19%"}, {"frequency_cm-1": 351, "symmetry": "Bu (⊥ b)", "relative_intensity": 67, "raman_active": false, "kinetic_energy": "O 45%, V 33%"}, {"frequency_cm-1": 373, "symmetry": "Bu (⊥ b)", "relative_intensity": 0, "raman_active": false, "kinetic_energy": "O 86%", "motion": "bends VO₆ groups"}, {"frequency_cm-1": 400, "symmetry": "Ag", "relative_intensity": null, "raman_active": true, "kinetic_energy": "O 97%", "motion": "bends VO₆ groups"}, {"frequency_cm-1": 404, "symmetry": "Bg", "relative_intensity": null, "raman_active": true, "kinetic_energy": "O 98%", "motion": "bends VO₆ groups"}, {"frequency_cm-1": 429, "symmetry": "Au (∥ b)", "relative_intensity": 5, "raman_active": false, "kinetic_energy": "V 38%, O 37%, Ca 15%"}, {"frequency_cm-1": 441, "symmetry": "Bu (⊥ b)", "relative_intensity": 7, "raman_active": false, "kinetic_energy": "V 40%, O 35%, Ca 16%"}, {"frequency_cm-1": 453, "symmetry": "Ag", "relative_intensity": null, "raman_active": true, "kinetic_energy": "O 100%", "motion": "bends VO₆ groups"}, {"frequency_cm-1": 456, "symmetry": "Ag", "relative_intensity": null, "raman_active": true, "kinetic_energy": "O 100%", "motion": "bends VO₆ groups"}, {"frequency_cm-1": 460, "symmetry": "Bg", "relative_intensity": null, "raman_active": true, "kinetic_energy": "O 99%", "motion": "bends VO₆ groups"}, {"frequency_cm-1": 462, "symmetry": "Au (∥ b)", "relative_intensity": 2, "raman_active": false, "kinetic_energy": "O 96%", "motion": "stretches V–O antisymmetrically"}, {"frequency_cm-1": 476, "symmetry": "Bu (⊥ b)", "relative_intensity": 2, "raman_active": false, "kinetic_energy": "O 96%", "motion": "bends VO₆ groups"}, {"frequency_cm-1": 479, "symmetry": "Ag", "relative_intensity": null, "raman_active": true, "kinetic_energy": "O 100%", "motion": "stretches V–O antisymmetrically"}, {"frequency_cm-1": 485, "symmetry": "Au (∥ b)", "relative_intensity": 9, "raman_active": false, "kinetic_energy": "O 95%", "motion": "bends VO₆ groups"}, {"frequency_cm-1": 486, "symmetry": "Bg", "relative_intensity": null, "raman_active": true, "kinetic_energy": "O 99%", "motion": "stretches V–O antisymmetrically"}, {"frequency_cm-1": 492, "symmetry": "Bg", "relative_intensity": null, "raman_active": true, "kinetic_energy": "O 100%", "motion": "bends VO₆ groups"}, {"frequency_cm-1": 493, "symmetry": "Bu (⊥ b)", "relative_intensity": 29, "raman_active": false, "kinetic_energy": "O 98%", "motion": "bends VO₆ groups"}, {"frequency_cm-1": 501, "symmetry": "Au (∥ b)", "relative_intensity": 16, "raman_active": false, "kinetic_energy": "O 87%", "motion": "bends VO₆ groups"}, {"frequency_cm-1": 504, "symmetry": "Ag", "relative_intensity": null, "raman_active": true, "kinetic_energy": "O 100%", "motion": "stretches V–O antisymmetrically"}, {"frequency_cm-1": 518, "symmetry": "Bu (⊥ b)", "relative_intensity": 25, "raman_active": false, "kinetic_energy": "O 96%", "motion": "bends VO₆ groups"}, {"frequency_cm-1": 531, "symmetry": "Au (∥ b)", "relative_intensity": 0, "raman_active": false, "kinetic_energy": "O 69%, V 26%"}, {"frequency_cm-1": 658, "symmetry": "Bg", "relative_intensity": null, "raman_active": true, "kinetic_energy": "O 97%", "motion": "stretches V–O antisymmetrically"}, {"frequency_cm-1": 746, "symmetry": "Bg", "relative_intensity": null, "raman_active": true, "kinetic_energy": "O 100%", "motion": "stretches V–O symmetrically"}, {"frequency_cm-1": 759, "symmetry": "Ag", "relative_intensity": null, "raman_active": true, "kinetic_energy": "O 100%", "motion": "stretches V–O symmetrically"}]}, "ground_state": {"method": "r²SCAN", "program": "dft", "energy_above_hull_meV_per_atom": 111, "magnetic_order": "none"}, "notes_on_the_results": {"notes": ["The second strongest line, at 132 cm⁻¹, is 82% as strong as the strongest, so a small error could make them change places.", "The Born charges, as means over directions and each element's atoms, are 2.43 for Ca, 4.91 for Y, 7.46 for V and −2.87 for O. A line's dipole needn't follow from the mean Born charges, since their principal values run from −5.00 to −1.73 for O."]}, "run_times": {"this_property": ["r²SCAN DFPT Γ-point phonons, permittivity and Born charges with their ground state (20 atoms, 75 k-points, further k-points of its own for the field's response): 1.9 min on 16 vCPUs (Intel Xeon).", "r²SCAN DFPT Γ-point phonons with their ground state (20 atoms, 240 k-points): 3.5 min on 16 vCPUs (Intel Xeon).", "Together these used 87 vCPU-minutes."]}}